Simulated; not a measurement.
{"formula": "RaIr4S8", "space_group": "C2/m", "property": "orbital make-up of the electronic states", "method": {"name": "r²SCAN, with Löwdin's projections of the states", "program": "our DFT code", "known_error": "In our tests on 61 crystals, our DFT code and VASP agreed within 0.05 eV on a centre and 1 point on a share nine times in ten, but another choice of orbitals often changes a share by 10 to 60% of itself, and typically moves a centre by 0.1 eV, or by 0.3 for an early metal's d and 0.7 for a metal's p."}, "notes": ["Our DFT code projects the states on free atoms' orbitals, made orthogonal by Löwdin's method, and our own script averages over energy, so counts and shares are approximate.", "A shell's centre is the mean energy of the middle 80% of its filled states, over all its element's atoms, and its marks are the means around their 10% and 90% points. Its count includes its share of the bonds, so a formally empty shell has one too.", "Energies are from the valence-band top, and states are counted down to −12 eV, or −17 for S 3p. A shell may have gaps between its marks, so its centre is a mean and needn't be a level. Weight in a distant band can pull a mark far out, and the centre too.", "The shares of the highest filled and the lowest empty state are means over any states that are degenerate with them. Those within 0.3 eV can differ, since a flatter band nearby can outweigh that state.", "The rest of the states lies in shells that aren't named, such as most elements' outer s, or in no orbital, as between the atoms. Most metals' empty p shells aren't projected on, so their neighbours' counts and shares take in part of that weight.", "The empty d shell of Ra is projected on for the shares, and not for the counts.", "The d shell of Ra is wide enough to take in part of the neighbours' states, so its weight in the filled states can be too high.", "These states are calculated without spin–orbit coupling, which would split Ir 5d.", "The remaining notes are on the crystal's structure and ground state.", "Nearly all the compounds of Ra from which the hull is built are copies of like elements' compounds, so a missing competing phase is likelier than usual."], "values": {"filled_shells": {"Ir 5d": {"electrons_per_atom": 7.5, "centre_eV": -3.03, "lower_mark_eV": -6.1, "upper_mark_eV": -0.8}, "S 3p": {"electrons_per_atom": 4.5, "centre_eV": -4.02, "lower_mark_eV": -6.7, "upper_mark_eV": -1.0}}, "shares_within_0.3_eV_of_the_valence_band_top_percent": {"Ir 5d": 49, "S 3p": 45, "Ra 6d": 1, "the rest": 5}, "shares_within_0.3_eV_of_the_conduction_band_bottom_percent": {"S 3p": 58, "Ir 5d": 32, "Ra 6d": 2, "the rest": 9}, "shares_of_the_highest_filled_state_percent": {"Ir 5d": 52, "S 3p": 44, "the rest": 4}, "shares_of_the_lowest_empty_state_percent": {"S 3p": 65, "Ir 5d": 27, "the rest": 8}}, "structure": {"cell": {"a": 15.448, "b": 3.649, "c": 11.074, "beta": 128.69}, "sites": [["Ra", "2a", 0, 0, 0], ["Ir", "4i", 0.133, 0, 0.4675], ["Ir", "4i", 0.3359, 0, 0.1825], ["S", "4i", 0.0476, 0, 0.758], ["S", "4i", 0.2937, 0, 0.9308], ["S", "4i", 0.3342, 0, 0.6473], ["S", "4i", 0.3936, 0, 0.4278]], "relaxed_in": "r²SCAN", "starting_structure": "a guess, made by putting other elements into another crystal's structure, with its cell estimated from like compounds, by learned potentials and a fit to DFT's volumes"}, "ground_state": {"method": "r²SCAN", "program": "our DFT code", "energy_above_hull_meV_per_atom": 0, "magnetic_order": "none"}, "notes_on_the_results": {"notes": ["The remaining notes are on the crystal's structure and ground state.", "At its size, the gap in r²SCAN is typically 20 to 40% too narrow, by our tests, and can be under half the real one."]}, "run_times": {"this_property": ["Our DFT code, r²SCAN single point with density of states, 2 runs (13 atoms, 7×7×7 k-mesh, 16×16×16 k-mesh for the density of states): 2.6 to 2.8 min each on 16 vCPUs (Intel Xeon).", "Of these, the runs added for the analysis of the shells (methods run: r²SCAN) used 41 vCPU-minutes.", "Of these, the runs added for the analysis of the band edges (methods run: r²SCAN) used 44 vCPU-minutes.", "A calculation may also rest on runs that weren't added for it."]}}